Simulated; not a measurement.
{"material": "P-3m1 HfS₂(0001) on Fm-3m PbSe(100)", "family": "junctions of semiconductors and insulators", "design": {"substrate": "PbSe", "film": "HfS2", "fit": 1}, "method": "One abrupt interface between two stoichiometric slabs in vacuum, at 0 K, with the film strained to the substrate. Indices are on the axes of each space group's standard setting. Each crystal was relaxed beforehand in r²SCAN+rVV10 in VASP. The learned potential PET-MAD ranked its faces and endings, and with D3 chose the arrangement, and but for magnetic metals and some other magnets set the film's thinning and inner displacements and each slab's far face, which DFT holds as they are. r²SCAN+rVV10 in our DFT code (PAW, 480 eV, dipole correction) relaxed up to 6 Å on each side of the interface, and the same atoms of each slab alone, for up to three pairs of endings. The values are those of the pair with the highest work of separation less the cost of its two cuts, which is the potential's less what the bare slabs gain in DFT. Band edges are those of the unstrained bulk crystals in HSE06, plus any spin–orbit shift, lined up by the atoms' potentials in each slab's middle, and followed to the interface along any field there. The spin–orbit shifts of PbSe are HSE06's own, on that build. They're how far the whole zone's edges move, against the mean potential, when the coupling is turned on. The spin–orbit shifts of HfS₂ are from r²SCAN in VASP.", "check_against_measurements": {"summary": "The valence offsets were compared with published measurements on 103 pairs, whatever face was measured, and the conduction offsets on 40, many of them derived from measured gaps. They were 0.91 and 0.93 eV off (root mean square). Half of the valence offsets were within 0.38 eV, but 19 missed by over 1 eV, and the worst by 3.9 eV. Sorted afterwards, those with a face that is said to be made neutral by a partly filled plane, or with a warning of a field, did no better than predicting no change, and those with a gap of over 6 eV were about 1.2 eV off. The work and the dipole are unchecked. About a fifth of the library was added after this comparison: most of its magnets, ordered alloys and semimetals, every crystal of over 24 atoms, and those with Pr, Nd or a noble gas.", "properties": {"valence offset": {"bar": "missed, with a mean error in a change of 0.92 eV, against a bar of 0.35 and 1.76 for predicting no change", "least_change_taken_as_resolved": "0.95 eV"}, "conduction offset": {"bar": "missed, with a mean error in a change of 0.70 eV, against a bar of 0.35 and 1.42 for predicting no change", "least_change_taken_as_resolved": "0.95 eV"}}}, "known_limit": "Our DFT code often warns that a k-mesh, which is shifted off Γ, lacks the crystal's symmetry. For 107 bulk crystals with that warning, the HSE06 gaps were within 0.1 eV of VASP's. Its effect on the slabs is untested.", "warnings": ["Nothing tests how far the two crystals would react in time, or whether this interface could be grown. Other faces, endings or oxygen contents can give very different values."], "caution": "Some of these results are doubtful; see the notes after them.", "substrate": {"formula": "PbSe", "space_group": "Fm-3m", "lattice_lengths_A": [6.145, 6.145, 6.145], "face": "(100)", "cells_in_the_ending": 1, "outer_planes_before_relaxing": "PbSe, PbSe at 3.1 Å", "on_the_relaxed_bare_face": "each element's outermost atom lies at a depth of 0.0 Å for Se and 0.1 Å for Pb", "hse06_gap_eV": 0.15, "r2scan_rvv10_gap_without_spin_orbit_coupling_eV": 0.57, "spin_orbit_coupling_included": true, "bare_ionisation_energy_eV": 4.52, "bare_electron_affinity_eV": 4.37}, "film": {"formula": "HfS2", "space_group": "P-3m1", "lattice_lengths_A": [3.63, 3.63, 5.885], "face": "(0001)", "cells_in_the_ending": 1, "outer_planes_before_relaxing": "S, Hf at 1.4 Å, S at 2.9 Å", "on_the_relaxed_bare_face": "each element's outermost atom lies at a depth of 0.0 Å for S and 1.4 Å for Hf", "note": "The lattice lengths are the unstrained crystal's, and the bare levels the strained film's.", "hse06_gap_eV": 1.85, "r2scan_rvv10_gap_without_spin_orbit_coupling_eV": 1.33, "spin_orbit_coupling_included": true, "bare_ionisation_energy_eV": 6.81, "bare_electron_affinity_eV": 4.97}, "fit": "5 cells of HfS₂(0001) on 3 of PbSe(100), with [1-100] along [001], in 56.6 Å² and 108 atoms; the film is strained by +1.6% and −2.3% in the plane and +0.6% along its normal", "values": {"valence_offset_eV": -1.71, "conduction_offset_eV": -0.02, "work_of_separation_J_per_m2": 0.36, "shortest_distance_across_A": 3.45, "interface_dipole_eV": 0.58, "alignment": "between types I and II, as the two conduction edges are nearly level"}, "standard_errors": {"valence_offset_eV": 0.2, "conduction_offset_eV": 0.2, "interface_dipole_eV": 0.2}, "definitions": {"valence_offset_eV": "The film's valence edge less the substrate's.", "conduction_offset_eV": "The film's conduction edge less the substrate's.", "work_of_separation_J_per_m2": "The energy to part the interface into two relaxed slabs, with the film still strained.", "shortest_distance_across_A": "The shortest distance between an atom of the substrate and one of the film.", "interface_dipole_eV": "How far joining raises the film's levels against the substrate's, from where a common vacuum level puts them.", "standard_errors": "Rough allowances for tied endings, a field in a slab, charge in r²SCAN's bands or a semimetal's gap on the k-mesh. They aren't statistical, and leave out the method's own error."}, "search": ["the learned potential PET-MAD, with D3's dispersion, relaxed 32 placings, and has a work of separation of 0.49 J/m² for this one", "PbSe ends, before relaxing and in one cell of its face, in PbSe, PbSe at 3.1 Å", "HfS₂ ends, before relaxing and in one cell of its face, in S, Hf at 1.4 Å, S at 2.9 Å"], "other_endings": [], "bonding": "shortest distance across 3.45 Å (S–Pb, the film's atom first); contacts within 1.17 times their covalent radii and 0.7 Å of both atoms' shortest: none", "structure": {"cell_A": [[4.345, 4.345, 0.0], [-8.69, 4.345, 0.0], [0.0, 0.0, 60.48]], "symbols": "Pb Se Pb Se Pb Se Pb Se Pb Se Pb Se Pb Se Pb Se Pb Se Pb Se Pb Se Pb Se Pb Se Pb Se Pb Se Pb Se Pb Se Pb Se Pb Se Pb Se Pb Se Pb Se Pb Se Pb Se S Hf S S Hf S S Hf S S Hf S S Hf S S Hf S S Hf S S Hf S S Hf S S Hf S S Hf S S Hf S S Hf S S Hf S S Hf S S Hf S S Hf S S Hf S S Hf S S Hf S", "substrate_atoms": 48, "positions_from_the_learned_potential_A": [[-2.18, 6.52, 7.69], [-4.35, 4.34, 7.67], [-4.35, 4.34, 10.56], [-2.18, 6.51, 10.57], [-2.17, 6.52, 13.77], [-4.35, 4.35, 13.77], [-4.35, 4.35, 16.85], [-2.17, 6.52, 16.85], [-2.17, 6.52, 19.92], [-4.35, 4.35, 19.92], [-4.35, 4.35, 22.99], [-2.17, 6.52, 22.99], [-2.2, 6.49, 26.2], [-4.38, 4.31, 26.2], [-4.3, 4.37, 29.18], [-2.22, 6.47, 29.04], [2.17, 2.17, 7.69], [-4.35, 8.68, 7.67], [4.34, 4.34, 10.56], [2.17, 2.17, 10.57], [2.17, 2.17, 13.77], [0.0, 0.0, 13.77], [0.0, 0.0, 16.85], [2.17, 2.17, 16.85], [2.17, 2.17, 19.92], [0.0, 0.0, 19.92], [0.0, 0.0, 22.99], [2.17, 2.17, 22.99], [2.15, 2.16, 26.2], [-4.37, 8.67, 26.16], [-8.65, 4.37, 29.16], [2.14, 2.15, 29.04], [-2.18, 2.17, 7.69], [-0.0, 4.34, 7.67], [-0.0, 4.34, 10.56], [-2.18, 2.17, 10.57], [-2.17, 2.17, 13.77], [0.0, 4.35, 13.77], [0.0, 4.35, 16.85], [-2.17, 2.17, 16.85], [-2.17, 2.17, 19.92], [0.0, 4.35, 19.92], [0.0, 4.35, 22.99], [-2.17, 2.17, 22.99], [-2.19, 2.15, 26.19], [-0.03, 4.32, 26.18], [0.05, 4.36, 29.17], [-2.2, 2.13, 29.04], [-3.34, 7.69, 52.81], [-2.75, 5.67, 51.37], [-1.28, 7.14, 49.93], [-3.3, 7.73, 46.92], [-2.7, 5.72, 45.48], [-5.59, 2.83, 44.04], [-3.3, 7.73, 41.0], [-2.7, 5.72, 39.56], [-5.59, 2.83, 38.12], [-3.24, 7.8, 35.13], [-2.64, 5.78, 33.72], [-5.51, 2.9, 32.26], [-1.6, 1.61, 52.81], [3.34, 3.93, 51.37], [0.45, 1.05, 49.93], [-1.56, 1.65, 46.92], [3.38, 3.98, 45.48], [0.49, 1.09, 44.04], [-1.56, 1.65, 41.0], [3.38, 3.98, 39.56], [0.49, 1.09, 38.12], [-1.5, 1.7, 35.13], [3.44, 4.03, 33.71], [0.55, 1.15, 32.24], [1.88, 2.48, 52.81], [-6.22, 4.8, 51.37], [-4.76, 6.27, 49.93], [1.92, 2.52, 46.92], [-6.18, 4.85, 45.48], [-4.72, 6.31, 44.04], [1.92, 2.52, 41.0], [-6.18, 4.85, 39.56], [-4.72, 6.31, 38.12], [1.97, 2.57, 35.13], [-6.11, 4.9, 33.71], [-4.65, 6.36, 32.24], [-4.21, 4.22, 52.81], [-3.61, 2.2, 51.37], [-2.15, 3.66, 49.93], [-4.17, 4.26, 46.92], [-3.57, 2.24, 45.48], [-2.11, 3.7, 44.04], [-4.17, 4.26, 41.0], [-3.57, 2.24, 39.56], [-2.11, 3.7, 38.12], [-4.1, 4.32, 35.14], [-3.51, 2.31, 33.71], [-2.05, 3.77, 32.25], [-0.73, 5.08, 52.81], [-0.14, 3.06, 51.37], [1.32, 4.53, 49.93], [-0.69, 5.13, 46.92], [-0.1, 3.11, 45.48], [1.36, 4.57, 44.04], [-0.69, 5.13, 41.0], [-0.1, 3.11, 39.56], [1.36, 4.57, 38.12], [-0.62, 5.18, 35.14], [-0.04, 3.17, 33.71], [1.42, 4.63, 32.24]], "relaxed_positions_A": [[-2.18, 6.52, 7.69], [-4.35, 4.34, 7.67], [-4.35, 4.34, 10.56], [-2.18, 6.51, 10.57], [-2.17, 6.52, 13.77], [-4.35, 4.35, 13.77], [-4.35, 4.35, 16.85], [-2.17, 6.52, 16.85], [-2.17, 6.52, 19.92], [-4.35, 4.35, 19.92], [-4.35, 4.35, 22.99], [-2.17, 6.52, 22.99], [-2.19, 6.49, 26.16], [-4.38, 4.31, 26.17], [-4.33, 4.34, 29.1], [-2.23, 6.47, 29.05], [2.17, 2.17, 7.69], [-4.35, 8.68, 7.67], [4.34, 4.34, 10.56], [2.17, 2.17, 10.57], [2.17, 2.17, 13.77], [0.0, 0.0, 13.77], [0.0, 0.0, 16.85], [2.17, 2.17, 16.85], [2.17, 2.17, 19.92], [0.0, 0.0, 19.92], [0.0, 0.0, 22.99], [2.17, 2.17, 22.99], [2.16, 2.15, 26.16], [-4.37, 8.67, 26.14], [-8.69, 4.33, 29.08], [2.13, 2.14, 29.06], [-2.18, 2.17, 7.69], [-0.0, 4.34, 7.67], [-0.0, 4.34, 10.56], [-2.18, 2.17, 10.57], [-2.17, 2.17, 13.77], [0.0, 4.35, 13.77], [0.0, 4.35, 16.85], [-2.17, 2.17, 16.85], [-2.17, 2.17, 19.92], [0.0, 4.35, 19.92], [0.0, 4.35, 22.99], [-2.17, 2.17, 22.99], [-2.19, 2.15, 26.16], [-0.02, 4.32, 26.15], [0.01, 4.33, 29.09], [-2.21, 2.12, 29.06], [-3.32, 7.71, 52.85], [-2.73, 5.69, 51.41], [-1.26, 7.16, 49.97], [-3.28, 7.75, 46.96], [-2.68, 5.74, 45.52], [-5.57, 2.85, 44.08], [-3.28, 7.75, 41.04], [-2.68, 5.74, 39.6], [-5.57, 2.85, 38.15], [-3.22, 7.81, 35.16], [-2.62, 5.8, 33.73], [-5.5, 2.91, 32.28], [-1.58, 1.63, 52.85], [3.36, 3.95, 51.41], [0.48, 1.07, 49.97], [-1.54, 1.67, 46.96], [3.4, 4.0, 45.52], [0.51, 1.11, 44.08], [-1.54, 1.67, 41.04], [3.4, 4.0, 39.6], [0.51, 1.11, 38.15], [-1.48, 1.72, 35.15], [3.46, 4.05, 33.72], [0.57, 1.17, 32.26], [1.9, 2.5, 52.85], [-6.2, 4.82, 51.41], [-4.74, 6.29, 49.97], [1.94, 2.54, 46.96], [-6.16, 4.87, 45.52], [-4.7, 6.33, 44.08], [1.94, 2.54, 41.04], [-6.16, 4.87, 39.6], [-4.7, 6.33, 38.15], [1.99, 2.59, 35.15], [-6.1, 4.92, 33.72], [-4.63, 6.38, 32.26], [-4.19, 4.24, 52.85], [-3.59, 2.21, 51.41], [-2.13, 3.68, 49.97], [-4.15, 4.28, 46.96], [-3.55, 2.26, 45.52], [-2.09, 3.72, 44.08], [-4.15, 4.28, 41.04], [-3.55, 2.26, 39.6], [-2.09, 3.72, 38.15], [-4.08, 4.34, 35.17], [-3.49, 2.32, 33.72], [-2.03, 3.79, 32.27], [-0.71, 5.1, 52.85], [-0.12, 3.08, 51.41], [1.34, 4.55, 49.97], [-0.67, 5.15, 46.96], [-0.08, 3.13, 45.52], [1.38, 4.59, 44.08], [-0.67, 5.15, 41.04], [-0.08, 3.13, 39.6], [1.38, 4.59, 38.15], [-0.61, 5.2, 35.16], [-0.02, 3.19, 33.72], [1.44, 4.65, 32.26]], "largest_force_eV_per_A": 0.008}, "notes_on_the_results": {"warnings": ["Spin–orbit coupling may close or invert PbSe's gap, so its edges may be out by a few tenths of an eV.", "In r²SCAN's narrower gaps the two crystals' bands overlap, so charge that passes between them may make the offsets too small.", "The comparison with measurements had no search of the whole zone, and took every spin–orbit shift from r²SCAN, so it doesn't test how the edges of PbSe are found here."]}, "run_times": ["structure search with the learned potential PET-MAD and D3 (108 atoms): 80 s on 16 vCPUs (Intel Xeon).", "r²SCAN+rVV10 potentials and edges of a bulk crystal in our DFT code, 2 runs (2 to 3 atoms): 4 to 5 s each on 16 vCPUs (AMD EPYC).", "HSE06 band edges of a bulk crystal in our DFT code, 2 runs (2 to 3 atoms): 6 to 8 s each on 16 vCPUs (AMD EPYC).", "r²SCAN+rVV10 relaxation of a slab in our DFT code, 3 runs (48 to 108 atoms): 38 to 451 s each on 16 vCPUs (AMD EPYC, Intel Xeon).", "r²SCAN+rVV10 single point of a slab in our DFT code, 3 runs (48 to 108 atoms): 16 to 124 s each on 16 vCPUs (AMD EPYC).", "HSE06 band edges of PbSe, at listed points and over the zone, in our DFT code (2 atoms): 9 s on 16 vCPUs (Intel Xeon).", "HSE06 band edges of PbSe over the zone, without and with spin–orbit coupling, each started from r²SCAN, in our DFT code (2 atoms): 41 s on 16 vCPUs (Intel Xeon).", "HSE06 band edges of HfS₂, at listed points and over the zone, in our DFT code (3 atoms): 14 s on 16 vCPUs (AMD EPYC)."]}